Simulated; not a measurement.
{"series": "Competing phases: perovskite SrTiO₃ with n times 1 Hf for Ti, in the lowest arrangement found, stress-free", "what_changes": "the share", "about": "These values are gathered from the members' own records, and the series may have further members that aren't given here. A pair of members is compared in the methods that have both. The methods disagree on it if two put it in opposite orders, each by more than any stated margin, and it's otherwise too close to tell if one is within that margin. Signs are counted likewise. A percentage is null where the mean size is within the margin. Agreement between methods doesn't show that they're right.", "quantities": [{"quantity": "its energy over the compounds into which it could split, in meV per formula unit", "methods_and_checks": ["DFT in VASP at 0 K, in small ordered cells, from structures that the learned potential PET-MAD proposed. Each functional has its own relaxations, but for HSE06, which is on the r²SCAN+rVV10 structures. For such cells it has no check against measurements. A doped cell is one arrangement in one shape of cell, either of which can decide the sign of a change."], "members": [{"member": "n = 1 in 8 formula units, Sr₈Ti₇HfO₂₄", "r²SCAN+rVV10": 37.5, "PBEsol": 35.0, "LDA": 41.5, "HSE06": 36.7}, {"member": "n = 1 in 4 formula units, Sr₄Ti₃HfO₁₂", "r²SCAN+rVV10": 51.5, "PBEsol": 52.6, "LDA": 59.2, "HSE06": 50.9}], "agreement": {"margin": 1.5, "all methods": {"on_each_member's_sign": {"agree": 2, "disagree": 0}, "on_each_pair's_order": {"agree": 1, "disagree": 0}}, "PBEsol against r²SCAN+rVV10": {"on_each_member's_sign": {"agree": 2, "disagree": 0}, "on_each_pair's_order": {"agree": 1, "disagree": 0}, "mean_difference": -0.7, "mean_absolute_difference_as_percent_of_the_mean_size": 4.0, "mean_absolute_difference_in_changes_between_members_as_percent_of_their_mean_size": 25.7}, "LDA against r²SCAN+rVV10": {"on_each_member's_sign": {"agree": 2, "disagree": 0}, "on_each_pair's_order": {"agree": 1, "disagree": 0}, "mean_difference": 5.85, "mean_absolute_difference_as_percent_of_the_mean_size": 13.1, "mean_absolute_difference_in_changes_between_members_as_percent_of_their_mean_size": 26.4}, "HSE06 against r²SCAN+rVV10": {"on_each_member's_sign": {"agree": 2, "disagree": 0}, "on_each_pair's_order": {"agree": 1, "disagree": 0}, "mean_difference": -0.7, "mean_absolute_difference_as_percent_of_the_mean_size": 1.6, "mean_absolute_difference_in_changes_between_members_as_percent_of_their_mean_size": 1.4}}}]}